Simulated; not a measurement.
{"formula": "Ba5Pt2AlO11", "space_group": "Pnma", "property": "orbital make-up of the electronic states", "method": {"name": "r²SCAN, with Löwdin's projections of the states", "program": "our DFT code", "known_error": "In our tests on 61 crystals, our DFT code and VASP agreed within 0.05 eV on a centre and 1 point on a share nine times in ten, but another choice of orbitals often changes a share by 10 to 60% of itself, and typically moves a centre by 0.1 eV, or by 0.3 for an early metal's d and 0.7 for a metal's p."}, "notes": ["Our DFT code projects the states on free atoms' orbitals, made orthogonal by Löwdin's method, and our own script averages over energy, so counts and shares are approximate.", "A shell's centre is the mean energy of the middle 80% of its filled states, over all its element's atoms, and its marks are the means around their 10% and 90% points. Its count includes its share of the bonds, so a formally empty shell has one too.", "What a shell has below the lowest energy that is counted, as in the 2s bands of N, O and F, is left out, so its count can be short.", "Energies are from the Fermi level, and states are counted down to −12 eV, or −17 for Ba 5p. A shell may have gaps between its marks, so its centre is a mean and needn't be a level. Weight in a distant band can pull a mark far out, and the centre too.", "Densities of states are of both spins, and are converged to about 5%, except beside narrow peaks and in dips. Those at the Fermi level are averaged over about 0.1 eV, so beside a steep edge they take in its tail.", "The rest of the states lies in shells that aren't named, such as most elements' outer s, or in no orbital, as between the atoms. Most metals' empty p shells aren't projected on, so their neighbours' counts and shares take in part of that weight.", "The empty d shell of Ba is projected on for the shares, and not for the counts.", "The d shell of Ba is wide enough to take in part of the neighbours' states, so its weight at the Fermi level can be too high.", "These states are calculated without spin–orbit coupling, which would split Ba 5p and Pt 5d.", "The remaining notes are on the crystal's structure and ground state.", "Without a U, r²SCAN can turn an insulating oxide or halide with moments into a metal.", "r²SCAN can give a metal moments that are too large, or that the real one lacks, and can choose the wrong order."], "caution": "The crystal's structure or ground state is in some doubt; see the notes after the results.", "values": {"filled_shells": {"Ba 5p": {"electrons_per_atom": 5.9, "centre_eV": -11.46, "lower_mark_eV": -11.9, "upper_mark_eV": -10.3}, "Pt 5d": {"electrons_per_atom": 7.5, "centre_eV": -4.25, "lower_mark_eV": -6.6, "upper_mark_eV": -0.4}, "Al 3p": {"electrons_per_atom": 0.8, "centre_eV": -3.57, "lower_mark_eV": -8.9, "upper_mark_eV": -1.8}, "O 2p": {"electrons_per_atom": 5.2, "centre_eV": -2.74, "lower_mark_eV": -6.0, "upper_mark_eV": -0.8}}, "states_at_the_fermi_level_per_eV_per_atom": 0.35, "mean_states_per_eV_per_atom_in_ranges_from_the_fermi_level": {"−1.5 to 0 eV": 0.61, "−0.3 to 0 eV": 0.48, "0 to 0.3 eV": 0.17, "0 to 1.5 eV": 0.033}, "shares_at_the_fermi_level_percent": {"O 2p": 59, "Pt 5d": 35, "Ba 5d": 4, "the rest": 3}, "states_at_the_fermi_level_per_eV_per_atom_of_its_element": {"Ba 5d": 0.051, "Pt 5d": 1.16, "Al 3p": 0.003, "O 2p": 0.36}}, "structure": {"cell": {"a": 18.922, "b": 5.764, "c": 11.131}, "sites": [["Ba", "4c", 0.0281, 0.25, 0.1034], ["Ba", "4c", 0.0693, 0.25, 0.4748], ["Ba", "4c", 0.2471, 0.25, 0.8806], ["Ba", "4c", 0.326, 0.25, 0.5524], ["Ba", "4c", 0.3621, 0.25, 0.1957], ["Pt", "4c", 0.067, 0.25, 0.7952], ["Pt", "4c", 0.4323, 0.25, 0.7979], ["Al", "4c", 0.1906, 0.25, 0.2458], ["O", "4c", 0.1512, 0.25, 0.6904], ["O", "4c", 0.2302, 0.25, 0.1048], ["O", "4c", 0.251, 0.25, 0.3626], ["O", "4c", 0.4056, 0.25, 0.9702], ["O", "4c", 0.4701, 0.25, 0.6239], ["O", "8d", 0.0123, 0.0231, 0.6827], ["O", "8d", 0.102, 0.0143, 0.9057], ["O", "8d", 0.1386, 0.5012, 0.2587]], "relaxed_in": "r²SCAN", "starting_structure": "a guess, made by putting other elements into another crystal's structure, and relaxing or resizing it with learned potentials"}, "ground_state": {"method": "r²SCAN", "program": "our DFT code", "energy_above_hull_meV_per_atom": 0, "magnetic_order": "ferromagnetic", "kind_of_order_is_decided_in_this_method": false}, "notes_on_the_results": {"notes": ["Within 1.5 eV of the Fermi level the density of states, per eV and atom and averaged over about 0.1 eV, is highest (0.91) at the lower end of that range. Within 1.5 eV of the Fermi level it is lowest (0.000) at +1.30 eV.", "The remaining notes are on the crystal's structure and ground state.", "The magnetic order is undecided, since the lowest states are too close to rank with confidence.", "The ground state's Fermi level lies about 0.1 eV below a gap of about 2.4 eV, with 4 holes between them for every 76 atoms.", "Spin–orbit coupling takes the ground state's largest spin moment from 0.24 to 0.07 μB."]}, "run_times": {"this_property": ["Our DFT code, r²SCAN single point with density of states, 2 runs (76 atoms, 72 k-points, 288-point k-mesh for the density of states, spin-polarised): 53 to 58 min each on 16 vCPUs (Intel Xeon).", "Of these, the runs added for the analysis of the shells (methods run: r²SCAN) used 16 vCPU-hours.", "Of these, the runs added for the analysis of the Fermi level (methods run: r²SCAN) used 14 vCPU-hours.", "A calculation may also rest on runs that weren't added for it."]}}